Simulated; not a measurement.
{"film": "amorphous In–Ga–Mg oxide (In:Ga:Mg = 1:1:1)", "defect": "one H in an oxygen vacancy", "series": "Single H atoms in oxygen vacancies in amorphous In–Ga–Mg oxide (In:Ga:Mg = 1:1:1), from site to site", "method": "Plane-wave PAW DFT in our DFT code, at the one k-point (¼, ¼, ¼) and at the film's own fixed lattice. r²SCAN found the structures, with the middle of a smooth cutoff at 330 eV in the searches and then at 540 eV. HSE06, DD-PBE0 and HISS are single points at those structures, at 510 eV. DD-PBE0 has 1/ε∞ = 0.3 of exact exchange, by the film's calculated ε∞, and HISS is a double range-separated hybrid. An even number of electrons was relaxed without spin, and then tested for a lower magnetic state in r²SCAN, but in the hybrids only at saddles with a narrow gap. \"HSE06, relaxed\" is no single point, but has each structure converged again in HSE06. At each charge DFT relaxed starting structures about the site, and for a full shell that stayed there a learned potential proposed more. The lowest form at the site was taken, which needn't be the lowest in the cell. Where hops were searched, it then settled, step by step, into any lower minimum that it reaches with its electrons kept, either over less than 0.2 eV or, if that minimum is no hop away, by a way no higher than its lowest hop. Values are for the settled form unless they say otherwise. Only forms with the H on metal were searched, and a hydroxyl beside trapped electrons may lie lower, as one did by 1.1 eV in r²SCAN in a cell of amorphous SnO₂. Further electrons count as the defect's if a metal within 4.2 Å of the H has a good share of them, so their trap may be a new bond beside it. Some starts at −1 moved metals, an O or the H by 1 to 3 Å to make room for one, and how fast such a form arises is unknown. The learned potential followed up only the first round of those starts, and only where that gave a new or lower form. A hop moves an O or H by over 1.5 Å to another site, or changes what an H is bonded to. It keeps any trapped electrons at every minimum and saddle on its way, and in r²SCAN has a barrier back of at least 0.15 eV. Its barrier is r²SCAN's highest saddle over the start, with no zero-point energy or correction for images. Where it has several, those within 0.1 eV of that one were tested too, and some lower ones, as where its prefactor is large. Its rate adds the waiting time over any of them that lengthens the wait by a quarter or more in some method. An untested one may still be the slowest. A rate is along that one way, and counts no time in any minimum but the start. A hop's end may fall further. A single hop may be undone, so these aren't the activation energies of diffusion. Climbing-image nudged elastic bands (NEBs) ran towards the likeliest neighbouring minima. A saddle was sought at each hump, and any that converged was relaxed down both sides, until saddles, or NEBs with no hump, joined the two ends, or a few rounds had run. The lowest hops found are given, with each sort of end in turn. Rates are from harmonic transition-state theory with quantum modes and no thermal expansion, times Skodje and Truhlar's tunnelling factor for a parabolic barrier. A prefactor is one saddle's rate divided by exp(−barrier/kT), so it includes the zero-point energy, which the barrier leaves out. Every method's rate has r²SCAN's prefactor, in which any other mode within 15 cm⁻¹ of zero counts as 15. The modes are the whole cell's, at the lower cutoff. Structures and charges are r²SCAN's. A metal counts as bonded to O and to H within 2.65 and 2.45 Å for In, 2.35 and 2.2 Å for Ga and 2.65 and 2.45 Å for Mg. A bond to O is broken or made if it passes that by 0.15 Å on both sides. Coordinates are in Å from the O, the vacant site, the H or the middle of two H.", "film's_making": "The film is modelled by 6 cubic and periodic cells of 154 atoms, with no surface and no hydrogen of their own. They're fully oxidised (In at +3, Ga at +3, Mg at +2), so no cation dopes them, and they have no carriers. A learned potential cooled each from a melt, at 30 K/ps from 1,900 to 700 K, at no pressure. Its cations began mixed at random, and cells so small can't show whether they would separate. r²SCAN relaxed the cells to zero pressure, though a cube keeps a shear stress, mostly of 1 to 2 GPa, and aged them: it put a vacancy (neutral, and +2) or a proton at each O, or a hydride beside each metal atom, relaxed, undid that and relaxed again, and kept forms that were over 0.04 eV lower with no O–O or metal–metal bond. A wider search can still find lower ones. A sputtered or ALD film isn't made so, and its structure may differ.", "known_errors": "A random sample of defects was repeated, across some tens of amorphous oxides of In or Sn with various other cations. At the same structures, 55 r²SCAN barriers differed in VASP by 0.04 eV (root mean square; 5% of their mean). Against the RPA at the same structures, 227 barriers differed by 14% of their mean in r²SCAN, 8% in HSE06, 7% in DD-PBE0 and 18% in HISS (root mean squares). On average r²SCAN's were 7% lower, and HISS's 7% higher. The following tests are of the same methods in amorphous In–Ga–Zn oxides, and not in this film. At 34 sites r²SCAN's search was repeated with twice the effort and another seed. Of their 50 lowest barriers, 37 stayed within 0.05 eV. The rest moved by a median of 24%, and three several-fold, mostly as the defect began in another form. At the full cutoff and with opposite finite differences, 12 hops' r²SCAN prefactors moved by 0.08 of a decade (root mean square; 20%), but the harmonic approximation itself wasn't tested. Converged again in cells eight times as large, in r²SCAN at the lower cutoff, 61 barriers moved by 0.10 eV (root mean square; 12% of their mean), and most where the defect rearranges the film widely. Nine more had saddles whose filled level lay over r²SCAN's conduction edge or within 0.3 eV of it, and at least four of those ionised. Even with their electrons kept at the defect, the nine fell by 25% on average (17% in HSE06 at those structures), and two by over 75%.", "lab_check": "Nothing that this method gives for defects in this film has been checked against measurements. Against six measured amorphous oxides with Sn or Mg, HSE06's gaps were on average 31% too narrow, and HISS's and DD-PBE0's 12 and 15% off (root mean squares). What follows is of the same method in oxides of In, Ga and Zn alone. We found no measured barrier or rate that is known to be this defect's, so these values are unchecked. Models of films' anneals and transistors' drift that were built on like calculations have missed their tests against measurements.", "cell": {"atoms": "In22 Ga22 Mg22 O88", "side_Å": 12.42, "film's_density_g/cm³": 5.2}, "site": "cell 6, site 140 (In2Mg), an O that was chosen at random, apart from its cell's others", "charges": [{"charge": "+1", "start": {"vacant_O_site_in_the_perfect_film": {"its_metals_(and_how_many_O_each_has)": "Mg at 2.04 Å (5 O), In at 2.04 Å (5 O), In at 2.12 Å (5 O)", "Bader_charge_e": -1.36, "electron's_potential_energy_over_the_mean_at_O_eV": 0.23}, "hydrogen_is": "H on metal", "hydrogen": [{"nearest_O_Å": 2.807, "its_metals": "In at 1.80 Å (4 O), In at 2.40 Å (4 O)", "Bader_charge_e": -0.46}]}, "search": "36 relaxations at neighbouring places, 28 NEBs and 32 saddles", "hops": [{"hop": "from H on metal to a hydroxyl", "saddles_on_the_way": 1, "H_moves_Å": [2.37], "film's_change": {"furthest_move": "In by 0.70 Å", "move_over_0.5_Å": "1 In, 1 Mg and 1 O", "bonds_broken": "1 In–O and 1 Mg–O", "bonds_made": "1 In–O and 1 Mg–O"}, "saddle": {"its_unstable_mode_moves_most": "H", "hydrogen": [{"nearest_O_Å": 1.44, "next_O_Å": 2.88, "between_those_O_Å": 3.1, "nearest_O's_metals": "Ga at 1.94 Å (4 O), In at 2.04 Å (4 O)", "its_metals": "In at 2.07 Å (4 O), In at 2.35 Å (4 O)", "Bader_charge_e": 0.04}], "atoms_within_3.5_Å_of_the_moving_H_xyz": "H 0.00 0.00 0.00; O 1.08 0.06 -0.95; In -1.29 0.46 1.55; In 2.22 -0.13 0.73; O -0.66 -2.49 -1.30; O -2.92 1.18 0.23; Mg -1.37 -2.84 0.66; Ga 2.16 -0.39 -2.50; O -1.51 0.82 -2.96; O -0.98 2.82 1.74; O -0.58 3.28 -0.97; O 2.09 -0.46 2.75; In -1.41 -1.40 -2.87", "imaginary_wavenumber_cm⁻¹": 1300}, "end": {"hydrogen_is": "a hydroxyl", "hydrogen": [{"nearest_O_Å": 0.99, "next_O_Å": 1.79, "between_those_O_Å": 2.78, "nearest_O's_metals": "Ga at 1.89 Å (4 O), In at 2.19 Å (4 O)", "Bader_charge_e": 0.61}], "trapped_electrons": {"of_the_highest_filled_level": "In with 4 O has 26% (and gains 0.84 e), In with 4 O has 12% (and gains 0.35 e)", "closest_of_those_metals": "In–In at 3.27 Å, against 3.63 in the perfect film"}}, "end_over_the_start_eV": {"r²SCAN": -0.37, "HSE06": -0.44, "DD-PBE0": -0.42, "HISS": -0.34, "HSE06, relaxed": -0.44}, "barrier_eV": {"r²SCAN": 1.04, "HSE06": 1.07, "DD-PBE0": 1.12, "HISS": 1.25, "HSE06, relaxed": 1.07}, "barrier's_range_across_methods": {"eV": 0.21, "percent_of_their_mean": 19}, "zero-point_change_eV": -0.06, "rates": {"100 °C": {"prefactor_THz": 70.0, "log10_of_the_rate_per_second": {"r²SCAN": -0.2, "HSE06": -0.6, "DD-PBE0": -1.2, "HISS": -3.0, "HSE06, relaxed": -0.6}, "range_in_decades": 2.8, "H's_rate_over_D's": 4.0}, "250 °C": {"prefactor_THz": 22.0, "log10_of_the_rate_per_second": {"r²SCAN": 3.3, "HSE06": 3.1, "DD-PBE0": 2.6, "HISS": 1.3, "HSE06, relaxed": 3.1}, "range_in_decades": 2.0, "H's_rate_over_D's": 2.2}, "400 °C": {"prefactor_THz": 15.0, "log10_of_the_rate_per_second": {"r²SCAN": 5.4, "HSE06": 5.2, "DD-PBE0": 4.8, "HISS": 3.8, "HSE06, relaxed": 5.2}, "range_in_decades": 1.5, "H's_rate_over_D's": 1.8}}}, {"hop": "from H on metal to a hydroxyl", "saddles_on_the_way": 1, "H_moves_Å": [2.7], "film's_change": {"furthest_move": "O by 1.16 Å", "move_over_0.5_Å": "2 O and 1 In", "bonds_broken": "4 In–O and 2 Mg–O", "bonds_made": "1 In–O and 1 Mg–O"}, "saddle": {"its_unstable_mode_moves_most": "H", "hydrogen": [{"nearest_O_Å": 1.654, "its_metals": "In at 1.86 Å (4 O), In at 2.41 Å (4 O)", "Bader_charge_e": -0.12}], "atoms_within_3.5_Å_of_the_moving_H_xyz": "H 0.00 0.00 0.00; O -0.26 1.39 -0.86; In -1.20 -0.41 1.36; In 2.15 -1.09 0.15; O 1.53 -0.81 -1.79; O -1.01 1.89 1.61; O -2.79 0.15 -0.04; Mg 0.49 2.73 0.40; In 0.38 0.96 -2.74; In -2.38 2.23 0.09; Mg -2.60 0.01 -2.02; O 2.10 -1.47 2.19; O -0.50 0.05 3.43", "imaginary_wavenumber_cm⁻¹": 1031}, "end": {"hydrogen_is": "a hydroxyl", "hydrogen": [{"nearest_O_Å": 0.982, "next_O_Å": 1.84, "between_those_O_Å": 2.77, "nearest_O's_metals": "Mg at 2.04 Å (5 O), In at 2.16 Å (5 O)", "Bader_charge_e": 0.59}], "trapped_electrons": {"of_the_highest_filled_level": "In with 4 O has 32% (and gains 0.96 e), In with 4 O has 8% (and gains 0.24 e)", "closest_of_those_metals": "In–In at 3.35 Å, against 3.63 in the perfect film"}}, "end_over_the_start_eV": {"r²SCAN": -0.75, "HSE06": -0.81, "DD-PBE0": -0.78, "HISS": -0.7, "HSE06, relaxed": -0.82}, "barrier_eV": {"r²SCAN": 1.06, "HSE06": 1.13, "DD-PBE0": 1.19, "HISS": 1.31, "HSE06, relaxed": 1.13}, "barrier's_range_across_methods": {"eV": 0.26, "percent_of_their_mean": 22}, "zero-point_change_eV": -0.05, "rates": {"100 °C": {"prefactor_THz": 68.0, "log10_of_the_rate_per_second": {"r²SCAN": -0.5, "HSE06": -1.4, "DD-PBE0": -2.2, "HISS": -3.9, "HSE06, relaxed": -1.4}, "range_in_decades": 3.5, "H's_rate_over_D's": 2.3}, "250 °C": {"prefactor_THz": 37.0, "log10_of_the_rate_per_second": {"r²SCAN": 3.4, "HSE06": 2.7, "DD-PBE0": 2.1, "HISS": 0.9, "HSE06, relaxed": 2.7}, "range_in_decades": 2.5, "H's_rate_over_D's": 1.7}, "400 °C": {"prefactor_THz": 30.0, "log10_of_the_rate_per_second": {"r²SCAN": 5.6, "HSE06": 5.0, "DD-PBE0": 4.6, "HISS": 3.6, "HSE06, relaxed": 5.0}, "range_in_decades": 1.9, "H's_rate_over_D's": 1.6}}}, {"hop": "H moves among the metals", "saddles_on_the_way": 2, "H_moves_Å": [4.25], "film's_change": {"furthest_move": "O by 1.73 Å", "move_over_0.5_Å": "9 O, 2 Mg, 1 Ga and 1 In", "bonds_broken": "4 In–O, 1 Ga–O and 1 Mg–O", "bonds_made": "2 In–O, 1 Ga–O and 1 Mg–O"}, "saddle": {"its_unstable_mode_moves_most": "H", "hydrogen": [{"nearest_O_Å": 2.439, "its_metals": "In at 1.84 Å (4 O)", "Bader_charge_e": -0.44}], "atoms_within_3.5_Å_of_the_moving_H_xyz": "H 0.00 0.00 0.00; In -0.89 -0.29 -1.59; O 1.79 1.49 -0.73; In 2.09 0.85 1.20; O -1.23 -2.18 -0.60; O 0.76 0.87 2.75; O -1.02 1.96 -2.05; Mg -1.56 -2.25 1.50; O -2.91 0.03 -1.34; In -1.26 1.52 2.63; Mg -2.60 2.03 -0.96; O -2.56 2.07 1.06", "imaginary_wavenumber_cm⁻¹": 97}, "end": {"hydrogen_is": "H on metal", "hydrogen": [{"nearest_O_Å": 2.444, "its_metals": "In at 1.81 Å (4 O), Ga at 2.01 Å (4 O)", "Bader_charge_e": -0.48}]}, "end_over_the_start_eV": {"r²SCAN": 0.6, "HSE06": 0.55, "DD-PBE0": 0.59, "HISS": 0.71, "HSE06, relaxed": 0.55}, "barrier_eV": {"r²SCAN": 1.2, "HSE06": 1.19, "DD-PBE0": 1.22, "HISS": 1.31, "HSE06, relaxed": 1.18}, "barrier's_range_across_methods": {"eV": 0.13, "percent_of_their_mean": 11}, "zero-point_change_eV": -0.02, "rates": {"100 °C": {"prefactor_THz": 76.0, "log10_of_the_rate_per_second": {"r²SCAN": -2.3, "HSE06": -2.2, "DD-PBE0": -2.6, "HISS": -3.8, "HSE06, relaxed": -2.1}, "range_in_decades": 1.8, "H's_rate_over_D's": 1.2}, "250 °C": {"prefactor_THz": 71.0, "log10_of_the_rate_per_second": {"r²SCAN": 2.3, "HSE06": 2.4, "DD-PBE0": 2.1, "HISS": 1.2, "HSE06, relaxed": 2.5}, "range_in_decades": 1.3, "H's_rate_over_D's": 1.1}, "400 °C": {"prefactor_THz": 68.0, "log10_of_the_rate_per_second": {"r²SCAN": 4.8, "HSE06": 4.9, "DD-PBE0": 4.7, "HISS": 4.0, "HSE06, relaxed": 5.0}, "range_in_decades": 1.0, "H's_rate_over_D's": 1.1}}}]}], "note_on_the_runs": "A run of rough relaxations has up to four, with the time of all and the steps of the longest.", "run_times": ["rough r²SCAN relaxations of a search, in our DFT code, 9 runs (154 atoms): 410 to 2,264 s each on 4 vCPUs (AMD EPYC, Intel Xeon).", "rough r²SCAN bands, with their saddles and descents, in our DFT code, 28 runs (154 atoms): 154 to 10,037 s each on 4 vCPUs (AMD EPYC, Intel Xeon).", "r²SCAN saddle search and single point, in our DFT code, 3 runs (154 atoms): 329 to 557 s each on 8 vCPUs (Intel Xeon).", "single points in HSE06, DD-PBE0, HISS, with the search for lower states, in our DFT code, 5 runs (154 atoms): 38 to 50 s each on one H100.", "HSE06 saddle search and single point, in our DFT code, 2 runs (154 atoms): 31 to 32 s each on one H100.", "r²SCAN relaxation and single point, in our DFT code, 3 runs (154 atoms): 271 to 540 s each on 8 vCPUs (Intel Xeon).", "HSE06 relaxation and single point, in our DFT code, 3 runs (154 atoms): 20 to 24 s each on one H100.", "the whole cell's rough r²SCAN force constants, by finite differences, in our DFT code, 4 runs (154 atoms): 148 to 195 s each on one H100.", "single points in HSE06, DD-PBE0, HISS, with the search for lower states, in our DFT code (154 atoms): 826 s on 16 vCPUs (Intel Xeon).", "HSE06 saddle search and single point, in our DFT code (154 atoms): 601 s on 16 vCPUs (AMD EPYC)."]}